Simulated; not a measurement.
{"reaction": "Si(CH3)3(N(CH3)2) + Zn(C2H5)2 → Si(CH2CH3)(CH3)2(N(CH3)2) + Zn(C2H5)(CH3)", "what": "Exchange of ligands in the gas: CH3 on Si changes places with C2H5 on the Zn of Zn(C2H5)2.", "about": "One reaction of two uncharged molecules in the gas. The first is a precursor for atomic layer or chemical vapour deposition, a fragment of one or the product of its earlier exchanges, and the other a co-reactant, etchant, by-product or radical that it may meet. Such reactions run where doses overlap, and are only analogues of those on a surface. The reaction was listed by rule, so the same pair may react faster in another way, and its molecules may never have been made. Each is taken as a monomer, though some, such as BH3 and many of Al's, dimerise. Formulas show which atoms are joined, and no multiple bonds.", "method": {"program": "PySCF 2.15.1, in Gaussian basis sets with density fitting. Elements beyond Kr have scalar-relativistic core potentials, and lighter ones no relativity.", "search": "The learned potential OrbMol-v2 searched each molecule's shapes, conformers and spins. It sought the path from random guesses with the bonds half made, and by drawing the free molecules together, and followed each saddle down on both sides. Isomers of one complex are taken to interconvert freely.", "structures": "The lowest few forms of each molecule and the lowest path's saddles were relaxed in ωB97X-D3(BJ), in def2-TZVP with def2-SVP on C and H. So were that path's intermediates, and the reactants' complex and the deepest one where the potential binds them by over 34 kJ/mol, in one whole spin. That functional also gave the harmonic vibrations (by finite differences), the dipoles, the Mayer bond orders and the Hirshfeld charges, whose free atoms are spherical, spin-restricted Hartree–Fock ones.", "energies": "Single points on those structures in def2-TZVPD, with no counterpoise correction. ωB97M-V is the main method, and each molecule has the spin that is lowest in it. Open shells are unrestricted, and so is a singlet saddle, pair's complex or molecule with a partly filled d shell, where ωB97X-D3(BJ) finds that lower. Those states were tested for stability only in that functional, from which the others start. The d⁰ molecules of Cr, Ru and Os were tested too, unless a doubt says otherwise, but are taken as open shells only where all four functionals prefer that by 8 kJ/mol or more, since exact exchange favours it. Other singlet molecules are restricted and untested. r²SCAN has no exact exchange, and usually puts barriers too low. Spin–orbit coupling is left out, but for the levels of free O, OH and halogen atoms, which are from separate first-order PBE0 runs in our DFT code.", "CCSD(T)": "On restricted Hartree–Fock orbitals with a frozen core, in def2-TZVPP, plus MP2's change on going to def2-QZVPP. It isn't extrapolated to a complete basis. Transition metals' outer s and p shells, and the d shells of Ga to Br and In to I, are correlated in these valence bases with no counterpoise correction, which overbinds their saddles and complexes (by up to 26 kJ/mol, or 39%, in a few tests in MP2).", "thermal_terms": "Ideal gases at 1 bar, of rigid rotors with unscaled harmonic vibrations, each in one conformer. The entropy of modes under about 100 cm⁻¹ is damped by Grimme's formula. All the methods share these terms.", "rates": "Transition-state theory from the free reactants over each saddle, with Eckart's tunnelling. That is in series with their meeting, as hard spheres 5 Å across, and with the products' parting, by detailed balance with such a meeting (or for a single product, with its falling apart at kT/h). They're forward rates, in the limit of high pressure, with any complex in a steady state. An error of 10 kJ/mol changes one eightfold at 300 °C. The shared entropies' error can be tenfold too, and isn't in the spread."}, "known_errors": ["Against measurements on small molecules, ωB97M-V missed three of our five marks. Its reaction enthalpies are off by 7 kJ/mol on average (8%) in 27 cases with no transition metal, which passed, and by 20 (24%) in 14 with one, which missed. Its 16 rates of abstraction are off threefold on average, which passed. Its 12 other rates are off twentyfold, and their changes between like cases by 106%, which missed. The worst are its only two of transition metals: Ti(NMe2)4 with NH3 is ten million times too slow, for no known reason, and Fe(CO)4 with H2, which changes spin, 20,000 times too fast. Its 20 activation energies are off by 7 kJ/mol (42%), which missed. In that order CCSD(T), which lacks that Ti case, is off by 6%, 16%, elevenfold, eightfold and 21%. Four more cases have no calculated rate. Nearly all the rates are of silanes and germanes, and none is of Mo, W, Ru, Rh or Ir, nor of an exchange between centres, a silylation, an addition to an oxo or a transfer of O.", "In 47 random cases with a rate, most of them small, a separate search from other random starts gave one over ten times higher in 1 (2%), by 300,000 times, and over ten times lower in 2.", "DFT refines only the potential's lowest saddle for a stage, unless that fails. "], "molecules": {"Si(CH3)3(N(CH3)2)": {"spin": "singlet", "reacting_bonds": ["Si–C 1.87 Å, order 1.13"], "charges_e": ["Si +0.41"], "dipole_D": 0.31, "symmetry_number": 1}, "Zn(C2H5)2": {"spin": "singlet", "reacting_bonds": ["Zn–C 1.96 Å, order 0.97"], "charges_e": ["Zn +0.48"], "dipole_D": 0.13, "symmetry_number": 2}, "Si(CH2CH3)(CH3)2(N(CH3)2)": {"spin": "singlet", "reacting_bonds": ["Si–C 1.88 Å, order 1.08"], "charges_e": ["Si +0.41"], "dipole_D": 0.36, "symmetry_number": 1}, "Zn(C2H5)(CH3)": {"spin": "singlet", "reacting_bonds": ["Zn–C 1.94 Å, order 1.01"], "charges_e": ["Zn +0.48"], "dipole_D": 0.09, "symmetry_number": 1}}, "reaction_enthalpy_at_298_K_kJ_mol": {"ωB97M-V": -11.9, "PW6B95-D3(BJ)": -10.8, "PBE0-D3(BJ)": -10.5, "r²SCAN-D4": -9.7, "CCSD(T)": -9.3, "range": "2.6 kJ/mol, 25% of their mean size", "signs": "agree"}, "of_which_zero_point_kJ_mol": -0.4, "reaction_entropy_at_298_K_J_mol_K": 2.7, "ωB97M-V_reaction_free_energy_at_1_bar_kJ_mol": {"100 °C": -12.8, "200 °C": -13.0, "300 °C": -13.1, "400 °C": -13.2}, "paths": [{"whole_spin": "singlet", "tries": 208, "path": "The lowest found. A lower one may exist.", "stages": [{"imaginary_mode_cm-1": "176i", "enthalpy_over_the_free_reactants_at_298_K_kJ_mol": {"ωB97M-V": 148.2, "PW6B95-D3(BJ)": 140.8, "PBE0-D3(BJ)": 146.8, "r²SCAN-D4": 145.4, "range": "7.4 kJ/mol, 5% of their mean size", "signs": "agree"}, "of_which_zero_point_kJ_mol": 8.9, "entropy_at_298_K_J_mol_K": -233.9, "parting": ["Si–C 2.05 Å, order 0.88", "Zn–C 2.36 Å, order 0.24"], "forming": ["Si–C 2.09 Å, order 0.81", "Zn–C 2.45 Å, order 0.21"], "other_bonds_between_the_two": ["N–Zn 2.01 Å, order 0.49"], "charge_on_the_first_reactants_atoms_e": -0.12, "structure_Å": "C 0.00 0.00 0.00; H 0.75 0.58 -0.54; H 0.13 0.19 1.08; H -1.00 0.35 -0.30; N 0.15 -1.43 -0.30; C -0.87 -2.21 0.40; H -1.88 -1.89 0.10; H -0.76 -3.28 0.16; H -0.78 -2.10 1.49; Si 1.88 -2.08 -0.24; C 2.57 -1.00 -1.85; H 2.67 0.07 -1.64; H 2.22 -1.09 -2.91; H 3.59 -1.41 -1.91; C 2.95 -0.90 0.86; H 2.66 -0.95 1.92; H 4.00 -1.25 0.81; H 2.96 0.15 0.54; C 1.87 -3.39 1.17; H 1.28 -4.31 1.02; H 2.91 -3.71 1.34; H 1.54 -2.93 2.12; Zn 0.31 -1.87 -2.26; C 1.74 -3.64 -1.63; H 2.74 -4.01 -1.33; H 1.92 -3.39 -2.70; C 0.75 -4.81 -1.58; H 0.55 -5.16 -0.56; H -0.23 -4.53 -2.02; H 1.11 -5.68 -2.16; C -0.51 -1.98 -4.03; H -0.61 -0.96 -4.44; H -1.55 -2.36 -3.93; C 0.28 -2.86 -5.00; H 0.37 -3.90 -4.64; H 1.31 -2.49 -5.14; H -0.18 -2.90 -6.01"}], "lowest_complexes_found": [{"what": "the products' complex", "enthalpy_over_the_free_reactants_at_298_K_kJ_mol": {"ωB97M-V": -49.2, "PW6B95-D3(BJ)": -44.0, "PBE0-D3(BJ)": -43.6, "r²SCAN-D4": -45.7, "range": "5.6 kJ/mol, 12% of their mean size", "signs": "agree"}, "entropy_at_298_K_J_mol_K": -198.9, "parting": ["Si–C 4.37 Å, order 0.00", "Zn–C 3.16 Å, order 0.04"], "forming": ["Si–C 1.87 Å, order 1.10", "Zn–C 1.98 Å, order 1.03"], "other_bonds_between_the_two": ["N–Zn 2.30 Å, order 0.19"], "charge_on_the_first_reactants_atoms_e": -0.07}, {"what": "the reactants' complex", "enthalpy_over_the_free_reactants_at_298_K_kJ_mol": {"ωB97M-V": -40.2, "PW6B95-D3(BJ)": -35.1, "PBE0-D3(BJ)": -35.6, "r²SCAN-D4": -39.3, "range": "5.1 kJ/mol, 14% of their mean size", "signs": "agree"}, "entropy_at_298_K_J_mol_K": -193.3, "parting": ["Si–C 1.87 Å, order 1.17", "Zn–C 1.99 Å, order 0.96"], "forming": ["Si–C 3.89 Å, order 0.00", "Zn–C 3.17 Å, order 0.04"], "other_bonds_between_the_two": ["N–Zn 2.29 Å, order 0.19"], "charge_on_the_first_reactants_atoms_e": 0.17}]}], "rates": {"°C": [100, 200, 300, 400], "log10_rate_constant_cm3_per_molecule_and_s": {"ωB97M-V": [-39.4, -34.8, -31.7, -29.6], "PW6B95-D3(BJ)": [-38.3, -34.0, -31.1, -29.0], "PBE0-D3(BJ)": [-39.2, -34.6, -31.6, -29.5], "r²SCAN-D4": [-39.0, -34.5, -31.5, -29.4], "range": [1.1, 0.8, 0.6, 0.6]}, "ωB97M-V_log10_chance_per_collision": [-29.8, -25.3, -22.3, -20.2], "ωB97M-V_limited_at_300_°C_by": "a saddle", "ωB97M-V_tunnelling_factor_at_the_highest_saddle": [1.0, 1.0, 1.0, 1.0]}, "run_times": ["search over shapes, conformers and spins, with the learned potential OrbMol-v2, 3 runs (12 to 22 atoms): 16 to 74 s each on 4 vCPUs (AMD EPYC, Intel Xeon).", "ωB97X-D3(BJ) relaxations and vibrations, and single points in four functionals, in PySCF, 3 runs (15 to 25 atoms): 303 to 1,378 s each on 8 vCPUs (AMD EPYC).", "search over shapes, conformers and spins, with the learned potential OrbMol-v2 (25 atoms): 74 s on 16 vCPUs (AMD EPYC).", "ωB97X-D3(BJ) relaxations and vibrations, and single points in four functionals, in PySCF (12 atoms): 303 s on 4 vCPUs (Intel Xeon).", "search for a reaction's path, with the learned potential OrbMol-v2, 2 runs (37 atoms): 998 to 1,157 s each on 16 vCPUs (Intel Xeon).", "ωB97X-D3(BJ) saddle search and vibrations, and single points in four functionals, in PySCF (37 atoms): 4,706 s on 16 vCPUs (Intel Xeon).", "ωB97X-D3(BJ) relaxation of a complex, its vibrations, and single points in four functionals, in PySCF, 2 runs (37 atoms): 3,740 to 4,923 s each on 16 vCPUs (AMD EPYC).", "CCSD(T) in a triple-zeta basis, and MP2 in that and a quadruple-zeta one, in PySCF, 2 runs (22 to 25 atoms): 2,165 to 4,464 s each on 32 vCPUs (AMD EPYC).", "CCSD(T) in a triple-zeta basis, and MP2 in that and a quadruple-zeta one, in PySCF (15 atoms): 1,568 s on 16 vCPUs (AMD EPYC).", "CCSD(T) in a triple-zeta basis, and MP2 in that and a quadruple-zeta one, in PySCF (12 atoms): 575 s on 8 vCPUs (AMD EPYC)."]}